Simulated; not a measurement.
{"material": "P6₃/mcm Y₅Ge₃(0001) on R-3m GeSb₂Te₄(0001)", "family": "metals on semiconductors and insulators", "design": {"substrate": "GeSb2Te4", "film": "Y5Ge3", "fit": 1}, "method": "One abrupt interface between two stoichiometric slabs in vacuum, at 0 K, with the film strained to the substrate. Indices are on the axes of each space group's standard setting. Each crystal was relaxed beforehand in r²SCAN+rVV10 in VASP. The learned potential PET-MAD ranked its faces and endings, and with D3 chose the arrangement, and but for magnetic metals and some other magnets set the film's thinning and inner displacements and each slab's far face, which DFT holds as they are. r²SCAN+rVV10 in our DFT code (PAW, 480 eV, dipole correction) relaxed up to 6 Å on each side of the interface, and the same atoms of each slab alone, for up to three pairs of endings. The values are those of the pair with the highest work of separation less the cost of its two cuts, which is the potential's less what the bare slabs gain in DFT. Band edges are those of the unstrained bulk crystals in HSE06, plus any spin–orbit shift, lined up by the atoms' potentials in each slab's middle, and followed to the interface along any field there. The spin–orbit shifts of GeSb₂Te₄ are HSE06's own, on that build. They're how far the whole zone's edges move, against the mean potential, when the coupling is turned on.", "check_against_measurements": {"summary": "The barriers were compared with published measurements on 249 pairs, whatever face was measured and with a pair's two barriers related by its measured gap, and were 0.45 eV off for electrons and 0.53 for holes (root mean square), with the largest misses on wide gaps. Their differences between two substrates under one metal beat predicting none, though for electrons only narrowly without the gaps of over 5 eV, but those between two metals on one substrate didn't: they were 0.44 eV off against 0.38, though 70% of those measured at 0.2 eV or more had the right sign. The works were compared with those of 62 pairs, mostly from liquid drops on ceramics or glass and then raised by 28% (the median by which the solid metals' calculated surface energies exceed their liquids' measured surface tensions), and were 0.76 J/m² too high on average, most of all on nitrides, SiC and diamond, and their differences were worse than predicting none (1.04 against 0.54 J/m²). The dipole is unchecked. Where two metals' barriers were calculated to differ by 0.65 eV or more, the measured difference was typically a third of that, so a ranking of metals is the calculation's, and may not hold in real contacts. The 25 electron barriers that were calculated at 0.6 eV or less, with 1.5 eV or more for holes, were 0.5 eV too low on average. About a fifth of the library was added after this comparison: most of its magnets, ordered alloys and semimetals, every crystal of over 24 atoms, and those with Pr, Nd or a noble gas. Eleven electron barriers with those metals, seven of them Cr's, were then 0.77 eV off, or 0.43 without Cr on BN, which was 2.2 eV too low. Three more were stopped unfinished.", "properties": {"electron barrier": {"bar": "missed, with an error in a change of substrate of 0.63 eV, against a bar of 0.40 and 1.31 for predicting no change", "least_change_taken_as_resolved": "0.65 eV"}, "hole barrier": {"bar": "missed, with an error in a change of substrate of 0.80 eV, against a bar of 0.40 and 1.71 for predicting no change", "least_change_taken_as_resolved": "0.8 eV"}}, "failed": {"a barrier's change between two metals on one substrate": "an error of 0.44 eV, against a bar of 0.40 and 0.38 for predicting no change", "work of separation": "an error in a change of 1.04 J/m², against a bar of 0.45 and 0.54 for predicting no change"}}, "known_limit": "Against measurements of liquid metals on crystals with a gap, this method's works of separation did worse than predicting no change. They are those of ideal, clean faces, and can be many times the measured ones, above all on diamond, SiC and nitrides. Our DFT code often warns that a k-mesh, which is shifted off Γ, lacks the crystal's symmetry. For 107 bulk crystals with that warning, the HSE06 gaps were within 0.1 eV of VASP's. Its effect on the slabs is untested.", "warnings": ["GeSb₂Te₄ is a small ordered cell, which stands for a crystal whose mixed atoms are usually disordered. Its gap and band edges may differ from a random one's by a few tenths of an eV.", "Nothing tests how far the two crystals would react in time, or whether this interface could be grown. Other faces, endings or oxygen contents can give very different values."], "caution": "Some of these results are doubtful; see the notes after them.", "substrate": {"formula": "GeSb2Te4", "space_group": "R-3m", "lattice_lengths_A": [4.26, 4.26, 41.25], "face": "(0001)", "cells_in_the_ending": 1, "outer_planes_before_relaxing": "Te, Sb at 1.7 Å", "on_the_relaxed_bare_face": "each element's outermost atom lies at a depth of 0.0 Å for Te, 1.7 Å for Sb and 5.4 Å for Ge", "hse06_gap_eV": 0.12, "r2scan_rvv10_gap_without_spin_orbit_coupling_eV": 0.31, "spin_orbit_coupling_included": true, "bare_ionisation_energy_eV": 4.61, "bare_electron_affinity_eV": 4.48}, "film": {"formula": "Y5Ge3", "space_group": "P6_3/mcm", "lattice_lengths_A": [8.473, 8.473, 6.415], "face": "(0001)", "cells_in_the_ending": 1, "outer_planes_before_relaxing": "Y₂, Y₃Ge₃ at 1.6 Å", "on_the_relaxed_bare_face": "each element's outermost atom lies at a depth of 0.0 Å for Y and 1.4 Å for Ge", "note": "The lattice lengths are the unstrained crystal's, and the bare levels the strained film's.", "bare_work_function_eV": 2.43}, "fit": "1 cell of Y₅Ge₃(0001) on 4 of GeSb₂Te₄(0001), with [2-1-10] along [1-210], in 62.9 Å² and 88 atoms; the film is strained by +0.5% and +0.5% in the plane and −0.2% along its normal", "values": {"electron_barrier_eV": 0.12, "hole_barrier_eV": 0.0, "work_of_separation_J_per_m2": 2.22, "shortest_distance_across_A": 2.95, "interface_dipole_eV": -2.18}, "standard_errors": {"electron_barrier_eV": 0.2, "hole_barrier_eV": 0.2, "interface_dipole_eV": 0.2}, "definitions": {"electron_barrier_eV": "The substrate's conduction edge less the Fermi level.", "hole_barrier_eV": "The Fermi level less the substrate's valence edge.", "work_of_separation_J_per_m2": "The energy to part the interface into two relaxed slabs, with the film still strained.", "shortest_distance_across_A": "The shortest distance between an atom of the substrate and one of the film.", "interface_dipole_eV": "How far joining raises the film's levels against the substrate's, from where a common vacuum level puts them.", "standard_errors": "Rough allowances for tied endings, a field in a slab, charge in r²SCAN's bands or a semimetal's gap on the k-mesh. They aren't statistical, and leave out the method's own error."}, "search": ["the learned potential PET-MAD, with D3's dispersion, relaxed 32 placings of 3 pairs of endings, and has a work of separation of 2.15 J/m² for this one", "GeSb₂Te₄ ends, before relaxing and in one cell of its face, in Te, Sb at 1.7 Å", "Y₅Ge₃ ends, before relaxing and in one cell of its face, in Y₂, Y₃Ge₃ at 1.6 Å"], "other_endings": null, "bonding": "shortest distance across 2.95 Å (Y–Te, the film's atom first); contacts within 1.17 times their covalent radii and 0.7 Å of both atoms' shortest: Y–Te 19.1 per nm² at 2.95–3.43 Å, Y–Sb 1.6 per nm² at 3.46 Å", "structure": {"cell_A": [[8.52, 0.0, 0.0], [-4.26, 7.378, 0.0], [0.0, 0.0, 51.2]], "symbols": "Te Sb Te Ge Te Sb Te Te Sb Te Ge Te Sb Te Te Sb Te Ge Te Sb Te Te Sb Te Ge Te Sb Te Te Sb Te Ge Te Sb Te Te Sb Te Ge Te Sb Te Te Sb Te Ge Te Sb Te Te Sb Te Ge Te Sb Te Y Y Y Ge Ge Ge Y Y Y Y Y Ge Ge Ge Y Y Y Y Y Ge Ge Ge Y Y Y Y Y Ge Ge Ge Y Y", "substrate_atoms": 56, "positions_from_the_learned_potential_A": [[0.0, 2.46, 6.56], [2.14, 1.23, 8.26], [0.0, 0.0, 10.27], [-0.0, 2.46, 11.93], [2.13, 1.23, 13.62], [2.13, 3.69, 15.62], [-0.0, 2.46, 17.32], [2.13, 1.23, 20.28], [0.0, 0.0, 21.98], [0.0, 2.46, 23.99], [2.13, 1.23, 25.68], [2.09, 3.65, 27.41], [-0.08, 2.43, 29.0], [2.25, 1.32, 30.97], [-2.13, 6.15, 6.56], [0.01, 4.92, 8.26], [-2.13, 3.69, 10.27], [-2.13, 6.15, 11.93], [-0.0, 4.92, 13.62], [-0.0, 7.38, 15.62], [-2.13, 6.15, 17.32], [-0.0, 4.92, 20.28], [-2.13, 3.69, 21.98], [-2.13, 6.15, 23.99], [-0.0, 4.92, 25.68], [4.29, 0.0, 27.24], [-2.18, 5.99, 29.63], [-0.5, 5.25, 32.1], [4.26, 2.46, 6.56], [6.4, 1.23, 8.26], [4.26, 0.0, 10.27], [4.26, 2.46, 11.93], [6.39, 1.23, 13.62], [6.39, 3.69, 15.62], [4.26, 2.46, 17.32], [6.39, 1.23, 20.28], [4.26, 0.0, 21.98], [4.26, 2.46, 23.99], [6.39, 1.23, 25.68], [-2.11, 3.72, 27.31], [4.22, 2.7, 29.23], [7.07, 0.78, 32.09], [2.13, 6.15, 6.56], [4.27, 4.92, 8.26], [2.13, 3.69, 10.27], [2.13, 6.15, 11.93], [4.26, 4.92, 13.62], [4.26, 7.38, 15.62], [2.13, 6.15, 17.32], [4.26, 4.92, 20.28], [2.13, 3.69, 21.98], [2.13, 6.15, 23.99], [4.26, 4.92, 25.68], [4.25, 7.38, 27.49], [3.64, 5.34, 30.43], [4.33, 4.09, 32.94], [2.06, 5.07, 44.63], [-2.99, 7.08, 44.64], [5.53, 3.07, 44.64], [-0.96, 5.07, 44.52], [2.78, 2.31, 44.52], [7.04, 0.46, 44.52], [0.11, 2.61, 43.28], [4.38, 0.15, 43.28], [-2.04, 5.07, 41.57], [3.33, 3.25, 41.57], [3.33, 6.89, 41.57], [1.05, 5.07, 41.59], [1.79, 0.58, 41.59], [6.05, 2.19, 41.59], [4.38, 0.15, 39.99], [0.12, 2.61, 39.99], [2.3, 5.12, 38.46], [-3.1, 6.89, 38.27], [5.44, 3.3, 38.45], [-0.79, 5.1, 38.42], [2.72, 2.2, 38.42], [6.97, 0.62, 38.4], [0.04, 2.65, 36.72], [4.44, 0.09, 36.71], [-1.94, 5.09, 34.88], [3.33, 3.32, 35.64], [3.32, 6.93, 34.89], [1.04, 5.06, 35.31], [1.84, 0.66, 35.16], [6.04, 2.16, 35.42], [4.28, 0.71, 33.22], [0.64, 2.65, 33.23]], "relaxed_positions_A": [[0.0, 2.46, 6.56], [2.14, 1.23, 8.26], [0.0, 0.0, 10.27], [0.0, 2.46, 11.93], [2.13, 1.23, 13.62], [2.13, 3.69, 15.62], [0.0, 2.46, 17.32], [2.13, 1.23, 20.28], [0.0, 0.0, 21.98], [0.0, 2.46, 23.99], [2.13, 1.23, 25.68], [2.09, 3.69, 27.34], [0.04, 2.48, 28.88], [2.19, 1.31, 30.86], [-2.13, 6.15, 6.56], [0.01, 4.92, 8.26], [-2.13, 3.69, 10.27], [-2.13, 6.15, 11.93], [0.0, 4.92, 13.62], [0.0, 7.38, 15.62], [-2.13, 6.15, 17.32], [0.0, 4.92, 20.28], [-2.13, 3.69, 21.98], [-2.13, 6.15, 23.99], [0.0, 4.92, 25.68], [4.29, -0.02, 27.21], [-2.28, 5.91, 29.54], [-0.49, 5.28, 32.01], [4.26, 2.46, 6.56], [6.4, 1.23, 8.26], [4.26, 0.0, 10.27], [4.26, 2.46, 11.93], [6.39, 1.23, 13.62], [6.39, 3.69, 15.62], [4.26, 2.46, 17.32], [6.39, 1.23, 20.28], [4.26, 0.0, 21.98], [4.26, 2.46, 23.99], [6.39, 1.23, 25.68], [-2.16, 3.7, 27.31], [4.61, 2.26, 29.78], [7.33, 0.5, 32.1], [2.13, 6.15, 6.56], [4.27, 4.92, 8.26], [2.13, 3.69, 10.27], [2.13, 6.15, 11.93], [4.26, 4.92, 13.62], [4.26, 7.38, 15.62], [2.13, 6.15, 17.32], [4.26, 4.92, 20.28], [2.13, 3.69, 21.98], [2.13, 6.15, 23.99], [4.26, 4.92, 25.68], [4.27, 7.38, 27.45], [3.59, 4.93, 30.28], [4.35, 4.2, 32.96], [2.17, 5.05, 44.61], [-2.88, 7.05, 44.62], [5.64, 3.04, 44.62], [-0.85, 5.05, 44.5], [2.88, 2.28, 44.5], [7.14, 0.43, 44.5], [0.22, 2.59, 43.26], [4.48, 0.13, 43.26], [-1.94, 5.05, 41.55], [3.43, 3.23, 41.55], [3.43, 6.87, 41.55], [1.15, 5.05, 41.57], [1.89, 0.56, 41.57], [6.15, 2.16, 41.57], [4.48, 0.13, 39.97], [0.22, 2.59, 39.97], [2.39, 5.08, 38.41], [-2.98, 6.86, 38.29], [5.54, 3.27, 38.41], [-0.67, 5.07, 38.38], [2.82, 2.16, 38.4], [7.08, 0.6, 38.38], [0.15, 2.6, 36.68], [4.53, 0.09, 36.62], [-1.84, 5.09, 34.85], [3.41, 3.23, 35.58], [3.45, 6.85, 34.94], [1.13, 5.01, 35.31], [1.95, 0.65, 35.09], [6.18, 2.13, 35.32], [4.48, 0.87, 32.95], [0.62, 2.64, 33.17]], "largest_force_eV_per_A": 0.068}, "notes_on_the_results": {"warnings": ["Spin–orbit coupling may close or invert GeSb₂Te₄'s gap, so its edges may be out by a few tenths of an eV.", "The Fermi level has reached r²SCAN's own valence band, whose carriers hold it back, so the barriers are less sure. The edges are read just behind the relaxed atoms.", "The joined cell has rearranged, moving an atom of Sb in GeSb₂Te₄ by 2.1 Å, and another search could end elsewhere.", "The crystals have begun to react or mix, and the values include that. These atoms have lost at least half of their shortest bonds to their own crystal, and are bonded to the other: 2 Te of GeSb₂Te₄ (from Sb to Y).", "The comparison with measurements had no search of the whole zone, and took every spin–orbit shift from r²SCAN, so it doesn't test how the edges of GeSb₂Te₄ are found here."], "why_null": "Values of other_endings that aren't known to be sound are left out."}, "run_times": ["structure search with the learned potential PET-MAD and D3 (88 atoms): 196 s on 16 vCPUs (Intel Xeon).", "r²SCAN+rVV10 potentials and edges of a bulk crystal in our DFT code (7 atoms): 18 s on 16 vCPUs (Intel Xeon).", "HSE06 band edges of a bulk crystal in our DFT code (7 atoms): 31 s on 16 vCPUs (AMD EPYC).", "r²SCAN+rVV10 relaxation of a slab in our DFT code, 8 runs (32 to 88 atoms): 33 to 974 s each on 16 vCPUs (AMD EPYC, Intel Xeon).", "r²SCAN+rVV10 single point of a slab in our DFT code, 7 runs (32 to 88 atoms): 24 to 252 s each on 16 vCPUs (AMD EPYC, Intel Xeon).", "HSE06 band edges of GeSb₂Te₄, at listed points and over the zone, in our DFT code (7 atoms): 35 s on 16 vCPUs (Intel Xeon).", "HSE06 band edges of GeSb₂Te₄ over the zone, without and with spin–orbit coupling, each started from r²SCAN, in our DFT code (7 atoms): 131 s on 16 vCPUs (Intel Xeon)."]}